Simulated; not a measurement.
{"material": "P-4m2 AlInAs₂(001) [zincblende (100)] on P4/nmm BaHfN₂(001)", "family": "junctions of semiconductors and insulators", "design": {"substrate": "BaHfN2", "film": "AlInAs2", "fit": 1}, "method": "One abrupt interface between two stoichiometric slabs in vacuum, at 0 K, with the film strained to the substrate. Indices are on the axes of each space group's standard setting. Each crystal was relaxed beforehand in r²SCAN+rVV10 in VASP. The learned potential PET-MAD ranked its faces and endings, and with D3 chose the arrangement, and but for magnetic metals and some other magnets set the film's thinning and inner displacements and each slab's far face, which DFT holds as they are. r²SCAN+rVV10 in our DFT code (PAW, 480 eV, dipole correction) relaxed up to 6 Å on each side of the interface, and the same atoms of each slab alone, for up to three pairs of endings. The values are those of the pair with the highest work of separation less the cost of its two cuts, which is the potential's less what the bare slabs gain in DFT. A further search with PET-MAD and D3 then tried AlInAs₂(001) with endings that keep alternate atoms of a plane, as on a chessboard. Its best pair of endings was relaxed in the same way, with its next if that was within 0.5 J/m², unless the potential put them over 1.5 J/m² behind the first search's best. They're ranked against single points of the first search's leading pair on that build, whose relaxed bare substrate they use where they share it. In that ranking the cuts' costs are from the bare slabs' DFT energies, with the potential's allowance for one face of a slab having relaxed more than the other. Any lead of under 0.4 J/m² then counts as a tie. Band edges are those of the unstrained bulk crystals in HSE06, plus any spin–orbit shift, lined up by the atoms' potentials in each slab's middle, and followed to the interface along any field there. The spin–orbit shifts of BaHfN₂ and AlInAs₂ are from r²SCAN in VASP.", "check_against_measurements": {"summary": "The valence offsets were compared with published measurements on 103 pairs, whatever face was measured, and the conduction offsets on 40, many of them derived from measured gaps. They were 0.91 and 0.93 eV off (root mean square). Half of the valence offsets were within 0.38 eV, but 19 missed by over 1 eV, and the worst by 3.9 eV. Sorted afterwards, those with a face that is said to be made neutral by a partly filled plane, or with a warning of a field, did no better than predicting no change, and those with a gap of over 6 eV were about 1.2 eV off. The work and the dipole are unchecked. About a fifth of the library was added after this comparison: most of its magnets, ordered alloys and semimetals, every crystal of over 24 atoms, and those with Pr, Nd or a noble gas.", "properties": {"valence offset": {"bar": "missed, with a mean error in a change of 0.92 eV, against a bar of 0.35 and 1.76 for predicting no change", "least_change_taken_as_resolved": "0.95 eV"}, "conduction offset": {"bar": "missed, with a mean error in a change of 0.70 eV, against a bar of 0.35 and 1.42 for predicting no change", "least_change_taken_as_resolved": "0.95 eV"}}}, "warnings": ["Under this face, AlInAs₂'s ordered cell has planes with unlike shares of In and Al, where a random alloy's are alike. So its bare levels and the values belong to this ordering and ending, and needn't be the alloy's.", "AlInAs₂ is a small ordered cell, which stands for a crystal whose mixed atoms are usually disordered. Its gap and band edges may differ from a random one's by a few tenths of an eV.", "Nothing tests how far the two crystals would react in time, or whether this interface could be grown. Other faces, endings or oxygen contents can give very different values."], "caution": "Some of these results are doubtful; see the notes after them.", "substrate": {"formula": "BaHfN2", "space_group": "P4/nmm", "lattice_lengths_A": [4.123, 4.123, 8.356], "face": "(001)", "cells_in_the_ending": 1, "outer_planes_before_relaxing": "BaN, Hf at 2.2 Å, N₂ at 2.9 Å", "on_the_relaxed_bare_face": "each element's outermost atom lies at a depth of 0.0 Å for Ba, 0.3 Å for N and 2.2 Å for Hf", "hse06_gap_eV": 2.14, "r2scan_rvv10_gap_without_spin_orbit_coupling_eV": 1.6, "spin_orbit_coupling_included": true, "bare_ionisation_energy_eV": 2.56, "bare_electron_affinity_eV": 0.41}, "film": {"formula": "AlInAs2", "space_group": "P-4m2", "lattice_lengths_A": [4.14, 4.14, 5.898], "face": "(001)", "cells_in_the_ending": 2, "outer_planes_before_relaxing": "Al, As₂ at 1.3 Å, In₂ at 2.9 Å", "on_the_relaxed_bare_face": "each element's outermost atom lies at a depth of 0.0 Å for As, 0.0 Å for Al and 1.7 Å for In", "note": "The lattice lengths are the unstrained crystal's, and the bare levels the strained film's.", "hse06_gap_eV": 1.4, "r2scan_rvv10_gap_without_spin_orbit_coupling_eV": 1.22, "spin_orbit_coupling_included": true, "bare_ionisation_energy_eV": 5.13, "bare_electron_affinity_eV": 3.74}, "fit": "2 cells of AlInAs₂(001) on 2 of BaHfN₂(001), with [110] along [110], in 34.0 Å² and 80 atoms; the film is strained by −0.4% and −0.4% in the plane and +0.4% along its normal", "values": {"valence_offset_eV": 0.74, "conduction_offset_eV": -0.0, "work_of_separation_J_per_m2": 1.59, "shortest_distance_across_A": 1.86, "interface_dipole_eV": 3.32, "alignment": "between types I and II, as the two conduction edges are nearly level"}, "standard_errors": {"work_of_separation_J_per_m2": 0.21, "valence_offset_eV": 0.18, "conduction_offset_eV": 0.18, "interface_dipole_eV": 0.3, "shortest_distance_across_A": 0.17}, "definitions": {"valence_offset_eV": "The film's valence edge less the substrate's.", "conduction_offset_eV": "The film's conduction edge less the substrate's.", "work_of_separation_J_per_m2": "The energy to part the interface into two relaxed slabs, with the film still strained.", "shortest_distance_across_A": "The shortest distance between an atom of the substrate and one of the film.", "interface_dipole_eV": "How far joining raises the film's levels against the substrate's, from where a common vacuum level puts them.", "standard_errors": "Rough allowances for tied endings, a field in a slab, charge in r²SCAN's bands or a semimetal's gap on the k-mesh. They aren't statistical, and leave out the method's own error."}, "search": ["the learned potential PET-MAD, with D3's dispersion, relaxed 32 placings in its first search and 30 more in its further one, and has a work of separation of 1.62 J/m² for the reported placing", "BaHfN₂ ends, before relaxing and in one cell of its face, in BaN, Hf at 2.2 Å, N₂ at 2.9 Å", "AlInAs₂(001) is made neutral by a partly filled outer plane, and ends, before relaxing and in 2 cells of its face, in Al, As₂ at 1.3 Å, In₂ at 2.9 Å", "AlInAs₂'s indices are on its ordered cell's axes, and its (001) is the (100) face of its parent zincblende"], "other_endings": ["in the same functional, on the earlier build, with AlInAs₂ ending in In, As₂ at 1.6 Å, Al₂ at 2.9 Å, which ranks 0.28 J/m² behind: valence offset +0.39 eV, conduction offset −0.35 eV, dipole +2.71 eV and work of separation 1.18 J/m², with a bare ionisation energy of 4.88 eV for AlInAs₂ and In–N nearest across (its joined cell's furthest atom, of In, moved 0.66 Å; less sure, for a rearranged bare slab)", "in the potential alone with AlInAs₂ ending in As, In₂ at 1.6 Å, from a further search, which ranks 0.51 J/m² behind there; it didn't go on to DFT", "in the potential alone with AlInAs₂ ending in As, Al₂ at 1.3 Å, As₂ at 2.7 Å, from a further search, which ranks 0.53 J/m² behind there; it didn't go on to DFT"], "bonding": "shortest distance across 1.86 Å (Al–N, the film's atom first); contacts within 1.17 times their covalent radii and 0.7 Å of both atoms' shortest: Al–N 2.9 per nm² at 1.86 Å, As–Ba 11.8 per nm² at 3.34–3.35 Å", "structure": {"cell_A": [[4.123, 4.123, 0.0], [-4.123, 4.123, 0.0], [0.0, 0.0, 60.48]], "symbols": "Ba N Hf N N Hf N Ba Ba N Hf N N Hf N Ba Ba N Hf N N Hf N Ba Ba N Hf N N Hf N Ba Ba N Hf N N Hf N Ba Ba N Hf N N Hf N Ba Al As As In In As As Al Al As As In In As As Al Al As As In In As As Al Al As As In In As As Al", "substrate_atoms": 48, "positions_from_the_learned_potential_A": [[0.0, 2.06, 7.0], [-2.07, 4.12, 7.35], [-2.06, 4.12, 9.31], [0.0, 8.24, 10.03], [-2.06, 6.18, 10.04], [0.0, 2.06, 10.74], [0.0, 2.06, 12.72], [-2.06, 4.12, 12.94], [0.0, 2.06, 15.47], [-2.06, 4.12, 15.69], [-2.06, 4.12, 17.67], [0.0, 0.0, 18.38], [-2.06, 6.18, 18.38], [0.0, 2.06, 19.1], [0.0, 2.06, 21.08], [-2.06, 4.12, 21.3], [0.0, 2.06, 23.83], [-2.06, 4.12, 24.05], [-2.06, 4.13, 26.03], [0.0, 8.21, 26.73], [-2.02, 6.19, 26.76], [-0.0, 2.07, 27.4], [-0.09, 2.08, 29.29], [-1.99, 4.1, 29.77], [0.0, 6.18, 7.0], [2.05, 4.12, 7.35], [2.06, 4.12, 9.31], [0.0, 4.12, 10.03], [2.06, 6.18, 10.04], [0.0, 6.18, 10.74], [-0.0, 6.18, 12.72], [2.06, 4.12, 12.94], [-0.0, 6.18, 15.47], [2.06, 4.12, 15.69], [2.06, 4.12, 17.67], [0.0, 4.12, 18.38], [2.06, 6.18, 18.38], [-0.0, 6.18, 19.1], [-0.0, 6.18, 21.08], [2.06, 4.12, 21.3], [-0.0, 6.18, 23.83], [2.06, 4.12, 24.05], [2.06, 4.13, 26.02], [0.0, 4.16, 26.73], [2.03, 6.19, 26.72], [0.01, 6.19, 27.5], [0.02, 6.19, 29.58], [2.12, 4.15, 29.77], [0.07, 2.08, 53.47], [-1.74, 6.2, 53.48], [1.89, 6.2, 53.47], [-1.99, 4.14, 51.79], [2.13, 4.14, 51.79], [-4.05, 4.14, 50.16], [0.07, 4.14, 50.16], [0.07, 2.08, 48.82], [0.07, 6.2, 48.82], [-1.99, 6.2, 47.47], [-1.99, 2.08, 47.47], [-1.99, 4.14, 45.86], [2.13, 4.14, 45.86], [-4.05, 4.14, 44.25], [0.07, 4.14, 44.25], [0.07, 2.08, 42.89], [0.07, 6.2, 42.89], [-1.99, 6.2, 41.54], [-1.99, 2.08, 41.54], [-1.99, 4.14, 39.93], [2.13, 4.14, 39.93], [-4.05, 4.14, 38.32], [0.07, 4.14, 38.32], [0.07, 2.08, 36.97], [0.07, 6.2, 36.97], [-2.0, 6.2, 35.63], [-1.99, 2.08, 35.63], [-1.99, 4.13, 34.01], [2.13, 4.14, 34.02], [0.07, 0.16, 32.37], [0.07, 3.98, 32.38], [0.05, 6.19, 31.44]], "relaxed_positions_A": [[0.0, 2.06, 7.0], [-2.07, 4.12, 7.35], [-2.06, 4.12, 9.31], [0.0, 8.24, 10.03], [-2.06, 6.18, 10.04], [0.0, 2.06, 10.74], [0.0, 2.06, 12.72], [-2.06, 4.12, 12.94], [0.0, 2.06, 15.47], [-2.06, 4.12, 15.69], [-2.06, 4.12, 17.67], [0.0, 0.0, 18.38], [-2.06, 6.18, 18.38], [0.0, 2.06, 19.1], [0.0, 2.06, 21.08], [-2.06, 4.12, 21.3], [0.0, 2.06, 23.83], [-2.06, 4.12, 24.05], [-2.06, 4.13, 26.02], [0.0, 8.21, 26.73], [-2.02, 6.19, 26.76], [-0.01, 2.07, 27.39], [-0.1, 2.07, 29.28], [-1.99, 4.1, 29.74], [0.0, 6.18, 7.0], [2.05, 4.12, 7.35], [2.06, 4.12, 9.31], [0.0, 4.12, 10.03], [2.06, 6.18, 10.04], [0.0, 6.18, 10.74], [0.0, 6.18, 12.72], [2.06, 4.12, 12.94], [0.0, 6.18, 15.47], [2.06, 4.12, 15.69], [2.06, 4.12, 17.67], [0.0, 4.12, 18.38], [2.06, 6.18, 18.38], [0.0, 6.18, 19.1], [0.0, 6.18, 21.08], [2.06, 4.12, 21.3], [0.0, 6.18, 23.83], [2.06, 4.12, 24.05], [2.06, 4.12, 26.02], [0.0, 4.16, 26.73], [2.03, 6.19, 26.71], [0.01, 6.19, 27.49], [0.02, 6.19, 29.57], [2.13, 4.15, 29.74], [0.07, 2.08, 53.49], [-1.74, 6.2, 53.49], [1.89, 6.2, 53.49], [-2.0, 4.14, 51.81], [2.13, 4.14, 51.8], [-4.06, 4.13, 50.17], [0.07, 4.14, 50.18], [0.07, 2.07, 48.83], [0.07, 6.19, 48.83], [-1.99, 6.19, 47.48], [-1.99, 2.07, 47.48], [-1.99, 4.13, 45.87], [2.13, 4.13, 45.87], [-4.06, 4.13, 44.26], [0.07, 4.13, 44.26], [0.07, 2.07, 42.91], [0.07, 6.19, 42.91], [-1.99, 6.19, 41.55], [-1.99, 2.07, 41.55], [-1.99, 4.13, 39.95], [2.13, 4.13, 39.95], [-4.06, 4.13, 38.34], [0.07, 4.13, 38.34], [0.07, 2.07, 36.98], [0.07, 6.19, 36.98], [-2.0, 6.19, 35.63], [-1.99, 2.07, 35.63], [-1.99, 4.13, 34.03], [2.13, 4.13, 34.03], [0.07, 0.16, 32.37], [0.07, 3.98, 32.38], [0.04, 6.19, 31.43]], "largest_force_eV_per_A": 0.064}, "notes_on_the_results": {"warnings": ["AlInAs₂'s bare levels, and so the dipole, are those of its partly filled plane, and may be far from a real surface's. So may the line-up, where the crystals hardly bond.", "Alone, the slab of AlInAs₂ has rearranged, moving an atom of Al by 1.3 Å. Its bare levels are that slab's, and the work is measured against it.", "Another arrangement ties with the reported one, so its values could have come first.", "The comparison with measurements was made on an earlier build than this pair's runs, and wasn't repeated on theirs."]}, "run_times": ["structure search with the learned potential PET-MAD and D3 (80 atoms): 160 s on 16 vCPUs (AMD EPYC).", "r²SCAN+rVV10 potentials and edges of a bulk crystal in our DFT code, 2 runs (4 to 8 atoms): 4 to 6 s each on 16 vCPUs (AMD EPYC).", "HSE06 band edges of a bulk crystal in our DFT code, 2 runs (4 to 8 atoms): 7 to 8 s each on 16 vCPUs (AMD EPYC, Intel Xeon).", "r²SCAN+rVV10 relaxation of a slab in our DFT code, 3 runs (32 to 80 atoms): 70 to 808 s each on 16 vCPUs (AMD EPYC, Intel Xeon).", "r²SCAN+rVV10 single point of a slab in our DFT code, 3 runs (32 to 80 atoms): 18 to 239 s each on 16 vCPUs (AMD EPYC, Intel Xeon).", "structure search with the learned potential PET-MAD and D3 (80 atoms): 203 s on 16 vCPUs (AMD EPYC).", "r²SCAN+rVV10 single point of a slab in our DFT code, 5 runs (32 to 80 atoms): 27 to 387 s each on 8 vCPUs (AMD EPYC, Intel Xeon).", "potentials and band edges of a bulk crystal in our DFT code, in r²SCAN+rVV10, 2 runs (4 to 8 atoms): 5 to 6 s each on 16 vCPUs (Intel Xeon).", "r²SCAN+rVV10 relaxation of a slab in our DFT code (80 atoms): 129 s on 16 vCPUs (AMD EPYC).", "r²SCAN+rVV10 relaxation of a slab in our DFT code (32 atoms): 66 s on 8 vCPUs (AMD EPYC).", "energies of bare slabs, with their faces cut and relaxed, in the learned potential PET-MAD with D3 (32 atoms): 32 s on 4 vCPUs (AMD EPYC).", "HSE06 band edges of BaHfN₂, at listed points and over the zone, in our DFT code (8 atoms): 14 s on 16 vCPUs (AMD EPYC).", "HSE06 band edges of AlInAs₂, at listed points and over the zone, in our DFT code (4 atoms): 10 s on 16 vCPUs (AMD EPYC)."]}